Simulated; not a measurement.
{"formula": "V6MnIn", "space_group": "Pm-3", "property": "magnetocrystalline anisotropy and orbital moments", "method": {"name": "r²SCAN with spin–orbit coupling, by second variation with a local stand-in for r²SCAN's exchange–correlation kernel in the spins' response", "program": "dft", "known_error": "We haven't tested its orbital moments against measurements."}, "notes": ["Orbital moments are means over a site's atoms, within atomic spheres, in second variation, and positive where parallel to the atom's spin.", "The finest k-mesh has 432 points, with 72 empty bands and a smearing of 0.1 eV.", "The remaining notes are on the crystal's structure and ground state.", "r²SCAN can give a metal moments that are too large, or that the real one lacks, and can choose the wrong order."], "structure": {"cell": {"a": 4.833}, "sites": [["V", "6f", 0.2363, 0, 0.5], ["Mn", "1a", 0, 0, 0], ["In", "1b", 0.5, 0.5, 0.5]], "relaxed_in": "r²SCAN", "starting_structure": "a guess, made by putting other elements into a known structure and scaling its cell"}, "values": {"anisotropy_constant_MJ_per_m3": null, "orbital_moments_μB": {"spins along a": {"V": -0.008}}}, "ground_state": {"method": "r²SCAN", "program": "dft", "energy_above_hull_meV_per_atom": 95, "magnetic_order": "ferrimagnetic"}, "notes_on_the_results": {"notes": ["Spin–orbit coupling is added to the collinear state by second variation. In r²SCAN the spin moments within atomic spheres are V 0.41, Mn −2.88 μB.", "The crystal and its order are cubic, so to second order in the coupling no direction is favoured. The fourth-order constant that is left isn't calculated. In a metal it is usually some hundredths of a MJ/m³, but can be much more where an atom has a large orbital moment."]}, "run_times": {"this_property": ["r²SCAN single point with force-theorem magnetic anisotropy (8 atoms, 432 k-points, spin-polarised): 41 s on 4 vCPUs (AMD EPYC)."]}}